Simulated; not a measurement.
{"material": "P4/nmm SnO(001) on I4₁/a CaZnF₄(001)", "family": "junctions of semiconductors and insulators", "design": {"substrate": "CaZnF4", "film": "SnO", "fit": 1}, "method": "One abrupt interface between two stoichiometric slabs in vacuum, at 0 K, with the film strained to the substrate. Indices are on the axes of each space group's standard setting. Each crystal was relaxed beforehand in r²SCAN+rVV10 in VASP. The learned potential PET-MAD ranked its faces and endings, and with D3 chose the arrangement, and but for magnetic metals and some other magnets set the film's thinning and inner displacements and each slab's far face, which DFT holds as they are. r²SCAN+rVV10 in our DFT code (PAW, 480 eV, dipole correction) relaxed up to 6 Å on each side of the interface, and the same atoms of each slab alone, for up to three pairs of endings. The values are those of the pair with the highest work of separation less the cost of its two cuts, which is the potential's less what the bare slabs gain in DFT. Band edges are those of the unstrained bulk crystals in HSE06, plus any spin–orbit shift from r²SCAN in VASP, lined up by the atoms' potentials in each slab's middle, and followed to the interface along any field there.", "check_against_measurements": {"summary": "The valence offsets were compared with published measurements on 103 pairs, whatever face was measured, and the conduction offsets on 40, many of them derived from measured gaps. They were 0.91 and 0.93 eV off (root mean square). Half of the valence offsets were within 0.38 eV, but 19 missed by over 1 eV, and the worst by 3.9 eV. Sorted afterwards, those with a face that is said to be made neutral by a partly filled plane, or with a warning of a field, did no better than predicting no change, and those with a gap of over 6 eV were about 1.2 eV off. The work and the dipole are unchecked. About a fifth of the library was added after this comparison: most of its magnets, ordered alloys and semimetals, every crystal of over 24 atoms, and those with Pr, Nd or a noble gas.", "properties": {"valence offset": {"bar": "missed, with a mean error in a change of 0.92 eV, against a bar of 0.35 and 1.76 for predicting no change", "least_change_taken_as_resolved": "0.95 eV"}, "conduction offset": {"bar": "missed, with a mean error in a change of 0.70 eV, against a bar of 0.35 and 1.42 for predicting no change", "least_change_taken_as_resolved": "0.95 eV"}}}, "known_limit": "Our DFT code often warns that a k-mesh, which is shifted off Γ, lacks the crystal's symmetry. For 107 bulk crystals with that warning, the HSE06 gaps were within 0.1 eV of VASP's. Its effect on the slabs is untested.", "warnings": ["Nothing tests how far the two crystals would react in time, or whether this interface could be grown. Other faces, endings or oxygen contents can give very different values."], "caution": "Some of these results are doubtful; see the notes after them.", "substrate": {"formula": "CaZnF4", "space_group": "I4_1/a", "lattice_lengths_A": [5.239, 5.239, 10.921], "face": "(001)", "cells_in_the_ending": 1, "outer_planes_before_relaxing": "F₂, CaZn at 1.0 Å, F₂ at 2.0 Å, F₂ at 2.7 Å", "on_the_relaxed_bare_face": "each element's outermost atom lies at a depth of 0.0 Å for F, 0.8 Å for Zn and 1.0 Å for Ca", "hse06_gap_eV": 7.82, "r2scan_rvv10_gap_without_spin_orbit_coupling_eV": 6.02, "spin_orbit_coupling_included": true, "bare_ionisation_energy_eV": 10.4, "bare_electron_affinity_eV": 2.58}, "film": {"formula": "SnO", "space_group": "P4/nmm", "lattice_lengths_A": [3.797, 3.797, 4.771], "face": "(001)", "cells_in_the_ending": 1, "outer_planes_before_relaxing": "Sn, O₂ at 1.2 Å, Sn at 2.3 Å", "on_the_relaxed_bare_face": "each element's outermost atom lies at a depth of 0.0 Å for Sn and 1.2 Å for O", "note": "The lattice lengths are the unstrained crystal's, and the bare levels the strained film's.", "hse06_gap_eV": 0.24, "r2scan_rvv10_gap_without_spin_orbit_coupling_eV": -0.01, "spin_orbit_coupling_included": true, "bare_ionisation_energy_eV": 4.39, "bare_electron_affinity_eV": 4.15}, "fit": "2 cells of SnO(001) on 1 of CaZnF₄(001), with [1-10] along [100], in 27.5 Å² and 82 atoms; the film is strained by −2.4% and −2.4% in the plane and +1.9% along its normal", "values": {"valence_offset_eV": 5.91, "conduction_offset_eV": -1.67, "work_of_separation_J_per_m2": 0.51, "shortest_distance_across_A": 3.14, "interface_dipole_eV": -0.1, "alignment": "straddling (type I), with the lower conduction edge in SnO and the higher valence edge in SnO"}, "standard_errors": {}, "definitions": {"valence_offset_eV": "The film's valence edge less the substrate's.", "conduction_offset_eV": "The film's conduction edge less the substrate's.", "work_of_separation_J_per_m2": "The energy to part the interface into two relaxed slabs, with the film still strained.", "shortest_distance_across_A": "The shortest distance between an atom of the substrate and one of the film.", "interface_dipole_eV": "How far joining raises the film's levels against the substrate's, from where a common vacuum level puts them."}, "search": ["the learned potential PET-MAD, with D3's dispersion, relaxed 32 placings, and has a work of separation of 0.54 J/m² for this one", "CaZnF₄ ends, before relaxing and in one cell of its face, in F₂, CaZn at 1.0 Å, F₂ at 2.0 Å, F₂ at 2.7 Å", "SnO ends, before relaxing and in one cell of its face, in Sn, O₂ at 1.2 Å, Sn at 2.3 Å"], "other_endings": [], "bonding": "shortest distance across 3.14 Å (Sn–F, the film's atom first); contacts within 1.17 times their covalent radii and 0.7 Å of both atoms' shortest: Sn–Ca 7.3 per nm² at 3.51–3.52 Å", "structure": {"cell_A": [[5.239, 0.0, 0.0], [0.0, 5.239, 0.0], [0.0, 0.0, 56.0]], "symbols": "F F Ca Zn F F F F Ca Zn F F F F Ca Zn F F F F Ca Zn F F F F Ca Zn F F F F Ca Zn F F F F Ca Zn F F Sn O O Sn Sn O O Sn Sn O O Sn Sn O O Sn Sn O O Sn Sn O O Sn Sn O O Sn Sn O O Sn Sn O O Sn Sn O O Sn", "substrate_atoms": 42, "positions_from_the_learned_potential_A": [[4.13, 3.94, 6.79], [1.11, 1.3, 6.79], [2.62, 2.62, 7.8], [5.24, 0.0, 7.59], [3.88, 0.94, 8.64], [1.35, 4.3, 8.64], [1.39, 1.71, 9.55], [3.85, 3.54, 9.55], [2.62, 0.0, 10.45], [5.24, 2.62, 10.51], [0.95, 4.0, 11.46], [4.29, 1.24, 11.46], [1.66, 1.27, 12.22], [3.57, 3.97, 12.22], [0.0, 0.0, 13.22], [2.62, 2.62, 13.22], [1.27, 3.57, 14.22], [3.97, 1.66, 14.22], [3.97, 4.28, 14.95], [1.27, 0.95, 14.95], [0.0, 2.62, 15.95], [2.62, 0.0, 15.95], [3.57, 1.35, 16.95], [1.66, 3.89, 16.95], [4.28, 3.89, 17.68], [0.95, 1.35, 17.68], [2.62, 2.62, 18.68], [0.0, 0.0, 18.68], [3.89, 0.95, 19.68], [1.35, 4.28, 19.68], [1.38, 1.66, 20.46], [3.86, 3.58, 20.46], [2.62, 5.23, 21.43], [5.24, 2.61, 21.35], [0.93, 3.96, 22.39], [4.31, 1.26, 22.39], [1.69, 1.24, 23.27], [3.55, 3.96, 23.27], [5.24, 5.23, 24.07], [2.62, 2.61, 24.27], [1.32, 3.72, 25.18], [3.92, 1.5, 25.18], [1.3, 3.91, 49.21], [5.23, 5.22, 48.02], [5.23, 2.6, 48.02], [3.92, 3.91, 46.84], [1.3, 3.9, 44.24], [5.23, 5.21, 43.06], [5.23, 2.59, 43.06], [3.92, 3.9, 41.87], [1.3, 3.9, 39.37], [5.23, 5.21, 38.19], [5.23, 2.59, 38.19], [3.92, 3.9, 37.01], [1.3, 3.9, 34.51], [5.23, 5.21, 33.33], [5.23, 2.59, 33.33], [3.92, 3.9, 32.15], [1.31, 3.9, 29.46], [5.23, 5.23, 28.35], [5.23, 2.61, 28.27], [3.93, 3.94, 27.11], [3.92, 1.29, 49.21], [2.61, 2.6, 48.02], [2.61, 5.22, 48.02], [1.3, 1.29, 46.84], [3.92, 1.28, 44.24], [2.61, 2.59, 43.06], [2.61, 5.21, 43.06], [1.3, 1.28, 41.87], [3.92, 1.28, 39.37], [2.61, 2.59, 38.19], [2.61, 5.21, 38.19], [1.3, 1.28, 37.01], [3.92, 1.28, 34.51], [2.61, 2.59, 33.33], [2.61, 5.21, 33.33], [1.3, 1.28, 32.15], [3.92, 1.32, 29.46], [2.61, 2.61, 28.25], [2.61, 5.23, 28.33], [1.3, 1.28, 27.11]], "relaxed_positions_A": [[4.13, 3.94, 6.79], [1.11, 1.3, 6.79], [2.62, 2.62, 7.8], [5.24, 0.0, 7.59], [3.88, 0.94, 8.64], [1.35, 4.3, 8.64], [1.39, 1.71, 9.55], [3.85, 3.54, 9.55], [2.62, 0.0, 10.45], [5.24, 2.62, 10.51], [0.95, 4.0, 11.46], [4.29, 1.24, 11.46], [1.66, 1.27, 12.22], [3.57, 3.97, 12.22], [0.0, 0.0, 13.22], [2.62, 2.62, 13.22], [1.27, 3.57, 14.22], [3.97, 1.66, 14.22], [3.97, 4.28, 14.95], [1.27, 0.95, 14.95], [0.0, 2.62, 15.95], [2.62, 0.0, 15.95], [3.57, 1.35, 16.95], [1.66, 3.89, 16.95], [4.28, 3.89, 17.68], [0.95, 1.35, 17.68], [2.62, 2.62, 18.68], [0.0, 0.0, 18.68], [3.89, 0.95, 19.68], [1.35, 4.28, 19.68], [1.37, 1.66, 20.43], [3.87, 3.58, 20.43], [2.62, 5.24, 21.43], [5.24, 2.62, 21.39], [0.93, 3.99, 22.37], [4.31, 1.25, 22.37], [1.67, 1.28, 23.22], [3.57, 3.95, 23.22], [5.24, 5.23, 24.08], [2.62, 2.62, 24.26], [1.33, 3.73, 25.13], [3.9, 1.49, 25.13], [1.31, 3.93, 49.01], [5.23, 5.24, 47.82], [5.23, 2.62, 47.82], [3.92, 3.93, 46.64], [1.31, 3.92, 44.04], [5.23, 5.23, 42.86], [5.23, 2.61, 42.86], [3.92, 3.92, 41.68], [1.31, 3.92, 39.18], [5.23, 5.23, 37.99], [5.23, 2.61, 38.0], [3.92, 3.92, 36.81], [1.31, 3.92, 34.31], [5.23, 5.23, 33.13], [5.23, 2.61, 33.13], [3.92, 3.92, 31.95], [1.31, 3.9, 29.44], [5.23, 5.23, 28.32], [5.23, 2.61, 28.23], [3.93, 3.94, 27.08], [3.93, 1.31, 49.01], [2.61, 2.62, 47.82], [2.61, 5.24, 47.82], [1.3, 1.31, 46.64], [3.93, 1.3, 44.04], [2.61, 2.61, 42.86], [2.61, 5.23, 42.86], [1.31, 1.3, 41.68], [3.93, 1.3, 39.18], [2.61, 2.61, 37.99], [2.61, 5.23, 38.0], [1.31, 1.3, 36.81], [3.93, 1.3, 34.31], [2.61, 2.61, 33.13], [2.61, 5.23, 33.13], [1.31, 1.3, 31.95], [3.92, 1.32, 29.44], [2.62, 2.61, 28.21], [2.62, 5.23, 28.29], [1.3, 1.28, 27.09]], "largest_force_eV_per_A": 0.05}, "notes_on_the_results": {"warnings": ["r²SCAN all but closes SnO's gap, so its edges are less sure."]}, "run_times": ["structure search with the learned potential PET-MAD and D3 (82 atoms): 104 s on 16 vCPUs (Intel Xeon).", "r²SCAN+rVV10 potentials and edges of a bulk crystal in our DFT code, 2 runs (4 to 12 atoms): 7 to 9 s each on 16 vCPUs (AMD EPYC, Intel Xeon).", "HSE06 band edges of a bulk crystal in our DFT code, 2 runs (4 to 12 atoms): 8 to 11 s each on 16 vCPUs (AMD EPYC).", "r²SCAN+rVV10 relaxation of a slab in our DFT code, 3 runs (40 to 82 atoms): 27 to 218 s each on 16 vCPUs (AMD EPYC, Intel Xeon).", "r²SCAN+rVV10 single point of a slab in our DFT code, 3 runs (40 to 82 atoms): 12 to 209 s each on 16 vCPUs (AMD EPYC, Intel Xeon)."]}